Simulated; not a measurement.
{"material": "amorphous Al₄₀Si₃₃Sc₂₇ oxide", "family": "silicate, aluminate and oxynitride glasses", "design": {"Al": 40, "Mg": 0, "Sr": 0, "La": 0, "Y": 0, "Sc": 27, "Ta": 0, "Ti": 0, "nitrogen": 0}, "nominal_atomic_percent": {"Al": 15.01, "Si": 12.38, "Sc": 10.13, "O": 62.48}, "method": "One small cell of this glass, which a learned potential quenched from the melt. r²SCAN in the DFT code relaxed the atoms without spin, in a cell whose volume the potential had set, and HSE06 was run on the result. A gap lies between a cell's highest filled and lowest empty levels at Γ, so tail and defect states count. The formation energy is from the elements' crystals and O₂ and N₂ molecules, with no correction. The quench is many orders of magnitude faster than any real melt's, and the glass has no hydrogen or pores, so a deposited film may be denser or lighter. This composition may crystallise or unmix when it is really melted.", "check_against_measurements": "None of these values has been checked against measurements.", "atoms_in_the_cell": {"Al": 12, "O": 50, "Sc": 8, "Si": 10}, "shows_crystalline_order": false, "formation_energy_ev_per_atom": -3.192, "r2scan_gap_ev": 4.18, "hse06_gap_ev": 5.633, "relaxation": {"converged": true, "steps": 9, "energy_change_ev": -0.107, "largest_force_left_ev_per_angstrom": 0.034}, "structure_from_the_learned_potential": {"cubic_cell_side_angstrom": 10.057, "positions_angstrom": {"Al": [[7.802, 9.718, 7.292], [4.737, 6.976, 4.904], [9.604, 0.421, 4.557], [1.117, 5.95, 2.278], [7.325, 2.173, 5.497], [7.001, 3.429, 1.176], [2.218, 5.442, 7.756], [5.651, 4.302, 3.488], [5.119, 4.421, 6.167], [7.032, 5.995, 1.796], [6.593, 2.197, 8.135], [8.72, 5.333, 9.212]], "O": [[9.841, 6.607, 9.459], [1.921, 9.647, 0.125], [6.729, 0.582, 6.081], [6.34, 0.037, 1.201], [0.729, 5.363, 6.73], [7.494, 5.088, 0.405], [5.413, 2.949, 2.284], [7.378, 4.551, 2.821], [1.689, 2.988, 5.863], [2.661, 6.188, 1.537], [4.708, 8.027, 0.858], [7.437, 8.041, 7.275], [2.634, 7.029, 8.293], [8.657, 6.55, 5.469], [2.014, 4.187, 9.04], [7.538, 7.565, 2.272], [9.102, 9.056, 3.785], [1.606, 9.146, 7.34], [9.412, 0.078, 6.299], [9.086, 9.401, 1.152], [0.701, 5.701, 3.957], [1.167, 0.947, 4.25], [8.391, 2.405, 1.613], [5.305, 5.709, 1.983], [8.529, 1.778, 4.269], [7.969, 5.39, 7.675], [4.566, 5.228, 4.504], [5.25, 2.926, 7.319], [8.037, 2.515, 7.121], [3.516, 7.9, 5.868], [5.978, 6.075, 6.245], [3.564, 1.411, 9.169], [0.18, 7.399, 1.945], [9.358, 9.761, 8.665], [9.616, 3.76, 9.194], [6.765, 0.408, 8.609], [1.382, 2.202, 0.586], [5.906, 8.329, 4.71], [9.267, 4.031, 5.169], [0.946, 1.658, 7.84], [5.05, 0.589, 3.682], [3.538, 4.625, 6.979], [3.223, 2.5, 3.655], [4.319, 9.167, 7.862], [3.372, 1.122, 5.925], [3.64, 0.988, 1.527], [6.165, 3.389, 4.965], [4.089, 7.597, 3.254], [6.648, 2.57, 9.803], [0.542, 4.429, 1.514]], "Sc": [[3.167, 2.585, 7.513], [4.98, 9.792, 9.728], [4.946, 9.803, 5.72], [9.946, 3.301, 7.05], [7.938, 0.82, 0.357], [5.727, 8.916, 2.747], [0.377, 8.359, 9.981], [9.167, 3.4, 3.157]], "Si": [[7.504, 6.566, 6.668], [0.437, 0.171, 7.561], [2.323, 1.865, 4.889], [9.924, 5.53, 5.32], [4.371, 1.744, 2.774], [0.904, 3.678, 0.082], [4.082, 6.844, 1.812], [2.505, 1.063, 0.315], [8.995, 8.353, 2.384], [3.024, 8.293, 7.383]]}}, "structure_relaxed_by_dft": {"cubic_cell_side_angstrom": 10.057, "positions_angstrom": {"Al": [[7.818, 9.732, 7.302], [4.751, 6.988, 4.906], [9.622, 0.414, 4.562], [1.089, 5.917, 2.249], [7.342, 2.175, 5.515], [7.049, 3.452, 1.212], [2.205, 5.447, 7.691], [5.655, 4.28, 3.514], [5.135, 4.443, 6.18], [7.033, 6.012, 1.809], [6.596, 2.22, 8.177], [8.734, 5.355, 9.207]], "O": [[9.856, 6.63, 9.416], [1.939, 9.636, 0.116], [6.727, 0.586, 6.089], [6.314, 0.052, 1.186], [0.703, 5.378, 6.684], [7.552, 5.104, 0.441], [5.423, 2.937, 2.304], [7.367, 4.566, 2.851], [1.672, 3.013, 5.875], [2.652, 6.198, 1.559], [4.699, 8.039, 0.857], [7.452, 8.054, 7.298], [2.646, 7.017, 8.252], [8.621, 6.542, 5.466], [2.013, 4.162, 8.961], [7.517, 7.588, 2.301], [9.133, 9.033, 3.797], [1.637, 9.159, 7.294], [9.419, 0.093, 6.305], [9.068, 9.391, 1.159], [0.519, 5.507, 3.868], [1.165, 0.998, 4.24], [8.425, 2.429, 1.668], [5.303, 5.704, 1.938], [8.533, 1.769, 4.271], [7.931, 5.397, 7.694], [4.582, 5.238, 4.501], [5.26, 2.97, 7.368], [8.04, 2.481, 7.151], [3.529, 7.914, 5.845], [5.962, 6.111, 6.256], [3.603, 1.382, 9.174], [0.149, 7.367, 1.941], [9.379, 9.725, 8.658], [9.611, 3.763, 9.163], [6.779, 0.424, 8.632], [1.394, 2.196, 0.534], [5.914, 8.354, 4.706], [9.173, 3.985, 5.244], [0.961, 1.637, 7.847], [5.023, 0.58, 3.676], [3.528, 4.623, 6.926], [3.232, 2.532, 3.674], [4.333, 9.153, 7.843], [3.389, 1.177, 5.927], [3.6, 0.991, 1.556], [6.167, 3.389, 5.001], [4.136, 7.594, 3.243], [6.722, 2.587, 9.839], [0.554, 4.42, 1.448]], "Sc": [[3.193, 2.614, 7.529], [4.981, 9.745, 9.702], [4.949, 9.815, 5.702], [9.955, 3.26, 7.073], [7.906, 0.829, 0.392], [5.708, 8.922, 2.757], [0.364, 8.362, 9.986], [9.209, 3.417, 3.209]], "Si": [[7.487, 6.579, 6.687], [0.451, 0.151, 7.56], [2.322, 1.903, 4.905], [9.843, 5.481, 5.321], [4.35, 1.753, 2.779], [0.914, 3.665, 0.026], [4.084, 6.845, 1.804], [2.522, 1.051, 0.3], [8.992, 8.345, 2.394], [3.037, 8.284, 7.355]]}}, "run_times": ["a learned potential's quench at 7 K/ps in LAMMPS, 4 melts to a run, 4 runs (397 to 400 atoms): 3,647 to 4,753 s each on 4 vCPUs (AMD EPYC).", "a learned potential's quench of 6 small cells in LAMMPS (80 atoms): 310 s on 4 vCPUs (AMD EPYC).", "r²SCAN relaxation, 6 runs (80 atoms): 17 to 115 s each on 16 vCPUs (AMD EPYC, Intel Xeon).", "r²SCAN single point, 6 runs (80 atoms): 6 to 14 s each on 16 vCPUs (AMD EPYC, Intel Xeon).", "HSE06 single point, 6 runs (80 atoms): 16 to 24 s each on 16 vCPUs (AMD EPYC)."]}